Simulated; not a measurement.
{"formula": "FrLiCm2O4", "space_group": "Cmcm", "property": "magnetic ground state among collinear orders", "method": {"name": "r²SCAN", "program": "dft", "known_error": "On compounds of Ce, Yb and the actinides in our tests, it told rightly whether a magnet has a net moment or is an antiferromagnet in 29 of 41, and gave moments to 30 of 43 that have no magnetic order."}, "notes": ["The moments are spins alone, and a site's is that within a sphere whose radius is about 0.4 of its atom's shortest bond.", "The values with spin–orbit coupling rest on a further run, with no atom moved and the spins started along c. All the others leave it out.", "Nearly all the compounds of Cm and Fr from which the hull is built are copies of like elements' compounds, so a missing competing phase is likelier than usual.", "The fillings of the 5f orbitals in these states weren't compared, so some of the difference between them may not be a coupling of the spins.", "The gap in r²SCAN is typically 20 to 30% too narrow, by our tests.", "With spin–orbit coupling a gap in r²SCAN is usually too narrow, so it needn't be nearer the real one than the gap without."], "caution": "Some of these results are doubtful; see the notes after them.", "structure": {"cell": {"a": 3.631, "b": 12.376, "c": 11.932}, "sites": [["Fr", "4c", 0, 0.0977, 0.25], ["Li", "4c", 0, 0.8157, 0.25], ["Cm", "8f", 0, 0.366, 0.0567], ["O", "4a", 0, 0, 0], ["O", "4c", 0, 0.3844, 0.25], ["O", "8f", 0, 0.2441, 0.5968]], "relaxed_in": "r²SCAN", "starting_structure": "a guess, made by putting other elements into another crystal's structure, with its cell estimated from like compounds, by learned potentials and a fit to DFT's volumes"}, "values": {"magnetic_order": "antiferromagnetic", "kind_of_order_is_decided_in_this_method": true, "net_moment_μB_per_formula_unit": 0.0, "site_moments_μB": {"Cm": [6.33, -6.33]}, "with_spin_orbit": {"sizes_of_spin_moments_μB": {"Cm": 6.15}}, "without_it_on_the_same_k_points": {"sizes_of_spin_moments_μB": {"Cm": 6.33}}, "list_of_orders": [{"order": "the ground state's order (spins opposed in all of the Cm–Cm pairs at 3.58 Å, all at 3.63 Å, half at 3.66 Å, all at 4.61 Å and none at 5.10 Å)", "energy_meV_per_magnetic_atom": -20}, {"order": "spins opposed in all of the Cm–Cm pairs at 3.58 Å, all at 3.63 Å, half at 3.66 Å, none at 4.61 Å and none at 5.10 Å", "energy_meV_per_magnetic_atom": -19.5}, {"order": "spins opposed in none of the Cm–Cm pairs at 3.58 Å, all at 3.63 Å, half at 3.66 Å, all at 4.61 Å and all at 5.10 Å", "energy_meV_per_magnetic_atom": -19.1}, {"order": "spins opposed in all of the Cm–Cm pairs at 3.58 Å, none at 3.63 Å, all at 3.66 Å, all at 4.61 Å and all at 5.10 Å", "energy_meV_per_magnetic_atom": -19.0}, {"order": "parallel spins", "energy_meV_per_magnetic_atom": 0}]}, "ground_state": {"method": "r²SCAN", "program": "dft", "energy_above_hull_meV_per_atom": 0}, "notes_on_the_results": {"notes": ["By their coarse meshes of k-points, the list's energies can be several meV off.", "Spins are opposed in all of the Cm–Cm pairs at 3.58 Å and in all at 3.63 Å. The pairs that O bridges at over 140° are Cm–O–Cm at 4.61 Å (169°), all opposed; and Cm–O–Cm at 5.10 Å (180°), all parallel.", "This is the lowest state found from 13 collinear starts. The list's distances and energies, per Cm, are from rougher runs with fewer k-points, on the structure relaxed from parallel spins. With the two compared states relaxed and with the full k-points, this state lies 20 meV per Cm below parallel spins. The list leaves out further states, from −18.3 up.", "The ground state's band edges weren't searched for again with spin–orbit coupling, so its gap with that may be too wide."]}}